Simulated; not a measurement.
{"formula": "AuSiAs", "space_group": "C2", "property": "phonon spectrum", "method": {"name": "harmonic phonons by finite displacements in r²SCAN", "program": "The DFT code for the forces and phonopy 4.13 for the interpolation, with our own scripts for the force constants and sums", "known_error": "In our tests of r²SCAN on insulators without moments, the highest optical frequency at Γ, without any longitudinal shift, was typically 1.3% from the measured one (91 crystals) and the entropy at 298 K 1.2% (62), with nine in ten within about 6 and 4%, but one soft polar mode was 30% too low."}, "notes": ["The force constants are from frozen waves at 6 distinct wavevectors, on a superlattice that is at least 9 Å across.", "The LO–TO splitting is from Born charges and ε∞ found by perturbation theory with r²SCAN.", "The optical frequencies at Γ are without the shift of the longitudinal modes.", "On a superlattice under 10 Å across the displacements may be off by 5% or more, since it has few of the long waves on which they rest.", "The sums over the modes are given whether or not the crystal survives to each temperature, and leave out anharmonicity and thermal expansion.", "An instability between the calculated wavevectors could be missed, as could a weak one to a uniform strain.", "The Debye temperature is that of a Debye spectrum with the same mean frequency, and can lie far from the usual one, which rests on the sound waves.", "The dispersion's lines are in the reciprocal axes of the conventional cell, and run from Γ up to the wave that doubles the primitive cell. A point with * is interpolated, which is least sure for the lowest branches, and can make a real mode imaginary. At ζ = 0 the longitudinal modes have their shift for that direction. On a superlattice under 10 Å across, a low mode with * can be off by half or more, as one was in our test of HfVGe.", "Wavevectors q are in the reciprocal axes of the conventional cell.", "The values leave out spin–orbit coupling."], "caution": "The crystal's structure or ground state is in some doubt; see the notes after the results.", "structure": {"cell": {"a": 7.409, "b": 6.152, "c": 6.238, "beta": 119.1}, "sites": [["Au", "4c", 0.2497, 0, 0.2624], ["Si", "4c", 0.1812, 0.8664, 0.5776], ["As", "4c", 0.1881, 0.618, 0.0882]], "relaxed_in": "r²SCAN", "starting_structure": "a guess, made by putting other elements into another crystal's structure, and relaxing or resizing it with learned potentials"}, "values": {"has_imaginary_modes": false, "highest_frequency_cm-1": 437, "optical_frequencies_at_gamma_cm-1": [74, 104, 116, 123, 170, 193, 218, 220, 233, 248, 345, 367, 380, 395, 433], "highest_longitudinal_frequency_at_gamma_cm-1": 434, "frequencies_at_zone_boundary_cm-1": {"q = (1, 0, 0)": [37, 50, 80, 86, 102, 104, 109, 176, 195, 219, 228, 233, 250, 354, 360, 363, 396, 436], "q = (1/2, 1/2, 0)": [50, 74, 80, 81, 99, 107, 126, 169, 182, 214, 228, 230, 250, 352, 371, 377, 392, 430], "q = (0, 0, 1/2)": [60, 62, 78, 82, 102, 106, 124, 164, 184, 208, 221, 229, 255, 348, 373, 381, 394, 437], "q = (1/2, 1/2, 1/2)": [63, 73, 79, 84, 89, 120, 134, 161, 169, 217, 227, 233, 249, 358, 372, 378, 393, 435], "q = (1, 0, 1/2)": [70, 70, 89, 90, 95, 109, 117, 160, 175, 222, 228, 229, 254, 363, 363, 366, 392, 432]}, "dispersion_cm-1": {"(ζ, 0, 0)": {"ζ = 0": [0, 0, 0, 74, 105, 116, 124, 173, 193, 218, 220, 234, 248, 345, 367, 380, 395, 433], "ζ = 1/4*": [24, 26, 39, 75, 107, 112, 124, 172, 192, 218, 223, 232, 248, 345, 368, 377, 395, 432], "ζ = 1/2*": [39, 42, 67, 79, 106, 109, 118, 172, 192, 218, 226, 233, 248, 346, 366, 375, 394, 431], "ζ = 3/4*": [41, 48, 81, 83, 102, 106, 111, 174, 193, 219, 226, 234, 249, 350, 361, 370, 395, 434], "ζ = 1": [37, 50, 80, 86, 102, 104, 109, 176, 195, 219, 228, 233, 250, 354, 360, 363, 396, 436]}, "(0, ζ, 0)": {"ζ = 0": [0, 0, 0, 76, 104, 116, 123, 170, 194, 220, 220, 233, 248, 348, 367, 381, 395, 434], "ζ = 1/4*": [27, 41, 66, 75, 104, 109, 118, 171, 186, 219, 225, 232, 248, 350, 367, 386, 391, 433], "ζ = 1/2*": [56, 72, 75, 93, 95, 109, 110, 170, 179, 216, 230, 232, 249, 357, 364, 380, 393, 433], "ζ = 3/4*": [59, 65, 81, 87, 96, 101, 110, 173, 189, 216, 231, 232, 250, 356, 362, 368, 395, 435], "ζ = 1": [37, 50, 80, 86, 102, 104, 109, 176, 195, 219, 228, 233, 250, 354, 360, 363, 396, 436]}, "(0, 0, ζ)": {"ζ = 0": [0, 0, 0, 74, 104, 116, 125, 172, 193, 218, 220, 234, 248, 345, 373, 380, 396, 433], "ζ = 1/8*": [16, 24, 36, 75, 102, 114, 125, 170, 193, 217, 220, 233, 249, 345, 373, 380, 396, 434], "ζ = 1/4*": [32, 45, 67, 75, 99, 111, 124, 167, 190, 213, 220, 232, 252, 346, 373, 380, 395, 435], "ζ = 3/8*": [48, 62, 73, 88, 96, 108, 124, 165, 186, 209, 220, 230, 254, 348, 373, 380, 394, 436], "ζ = 1/2": [60, 62, 78, 82, 102, 106, 124, 164, 184, 208, 221, 229, 255, 348, 373, 381, 394, 437]}}, "density_of_states": {"bin_width_cm-1": 25, "percent_of_modes": [0, 2, 11, 12, 12, 1, 6, 5, 7, 12, 3, 0, 0, 1, 11, 10, 0, 6]}, "mean_frequency_cm-1": 211, "mean_frequency_by_element_cm-1": {"Au": 106, "Si": 333, "As": 194}, "debye_temperature_of_the_mean_frequency_K": 405, "widest_gap_cm-1": 87, "branch_groups": [{"branches": 7, "range_cm-1": [0, 141], "kinetic_energy_percent": {"Au": 74, "As": 21}}, {"branches": 5, "range_cm-1": [158, 236], "kinetic_energy_percent": {"As": 65, "Si": 21, "Au": 14}}, {"branches": 1, "range_cm-1": [247, 258], "kinetic_energy_percent": {"As": 91}}, {"branches": 4, "range_cm-1": [345, 396], "kinetic_energy_percent": {"Si": 88}}, {"branches": 1, "range_cm-1": [430, 437], "kinetic_energy_percent": {"Si": 99}}], "zero_point_energy_meV_per_atom": 39.3, "vibrational_free_energy_meV_per_atom": {"50 K": 39, "100 K": 35, "200 K": 18, "298 K": -10, "600 K": -135, "1000 K": -359}, "vibrational_entropy_J_per_K_mol_atoms": {"50 K": 3.7, "100 K": 10.6, "200 K": 22.3, "298 K": 30.9, "600 K": 47.3, "1000 K": 59.8}, "isochoric_heat_capacity_J_per_K_mol_atoms": {"50 K": 6.8, "100 K": 13.4, "200 K": 20.0, "298 K": 22.4, "600 K": 24.3, "1000 K": 24.7}, "isochoric_specific_heat_at_298_K_J_per_g_K": 0.224, "mean_on_site_force_constant_N_per_m": {"Au": 174, "Si": 200, "As": 192}, "rms_displacement_along_one_axis_at_298_K_Å": {"Au": 0.081, "Si": 0.082, "As": 0.081}, "rms_displacement_along_one_axis_at_0_K_Å": {"Au": 0.032, "Si": 0.047, "As": 0.038}, "rms_displacement_by_axis_at_298_K_Å": {"Au": {"a": 0.088, "b": 0.074, "c": 0.07}, "Si": {"a": 0.089, "b": 0.078, "c": 0.074}, "As": {"a": 0.092, "b": 0.073, "c": 0.069}}}, "ground_state": {"method": "r²SCAN", "program": "dft", "energy_above_hull_meV_per_atom": 46, "magnetic_order": "none"}, "notes_on_the_results": {"notes": ["The zone's boundary is listed only where a wave doubles the cell. The softest mode there has 74% of its kinetic energy on Au and 19% on As, and moves the atoms mostly along b. Au moves furthest.", "The remaining notes are on the crystal's structure and ground state.", "The crystal lies 46 meV per atom above another structure of this formula, one from our own calculations in space group Cc.", "At its size, the gap in r²SCAN is typically 20 to 40% too narrow, by our tests, and can be under half the real one."]}, "run_times": {"this_property": ["r²SCAN single point (6 atoms, 480 k-points): 35 s on 4 vCPUs (AMD EPYC).", "r²SCAN single point, 81 runs: from 10 s (6 atoms, 480 k-points) to 42 s (12 atoms, 240 k-points) on 16 vCPUs, summing to 32 min.", "r²SCAN DFPT permittivity and Born charges with their ground state (6 atoms, 175 k-points, further k-points of its own for the field's response): 53 s on 16 vCPUs (AMD EPYC).", "phonopy, phonon spectrum and thermal properties from given force constants (6 atoms): 3 s on 4 vCPUs (AMD EPYC).", "phonopy, phonon density of states from given force constants (6 atoms): 3 s on 4 vCPUs (AMD EPYC).", "phonopy, phonon dispersion from given force constants (6 atoms): 2 s on 4 vCPUs (AMD EPYC).", "Together these used 8.8 vCPU-hours."]}}